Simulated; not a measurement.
{"material": "C2/c Ta₂O₅(100) on C2/m MgV₂O₆(001)", "family": "junctions of semiconductors and insulators", "design": {"substrate": "MgV2O6", "film": "Ta2O5", "fit": 1}, "method": "One abrupt interface between two stoichiometric slabs in vacuum, at 0 K, with the film strained to the substrate. Indices are on the axes of each space group's standard setting. Each crystal was relaxed beforehand in r²SCAN+rVV10 in VASP. The learned potential PET-MAD ranked its faces and endings, and with D3 chose the arrangement, and but for magnetic metals and some other magnets set the film's thinning and inner displacements and each slab's far face, which DFT holds as they are. r²SCAN+rVV10 in our DFT code (PAW, 480 eV, dipole correction) relaxed up to 6 Å on each side of the interface, and the same atoms of each slab alone, for up to three pairs of endings. The values are those of the pair with the highest work of separation less the cost of its two cuts, which is the potential's less what the bare slabs gain in DFT. Band edges are those of the unstrained bulk crystals in HSE06, plus any spin–orbit shift from r²SCAN in VASP, lined up by the atoms' potentials in each slab's middle, and followed to the interface along any field there.", "check_against_measurements": {"summary": "The valence offsets were compared with published measurements on 103 pairs, whatever face was measured, and the conduction offsets on 40, many of them derived from measured gaps. They were 0.91 and 0.93 eV off (root mean square). Half of the valence offsets were within 0.38 eV, but 19 missed by over 1 eV, and the worst by 3.9 eV. Sorted afterwards, those with a face that is said to be made neutral by a partly filled plane, or with a warning of a field, did no better than predicting no change, and those with a gap of over 6 eV were about 1.2 eV off. The work and the dipole are unchecked. About a fifth of the library was added after this comparison: most of its magnets, ordered alloys and semimetals, every crystal of over 24 atoms, and those with Pr, Nd or a noble gas.", "properties": {"valence offset": {"bar": "missed, with a mean error in a change of 0.92 eV, against a bar of 0.35 and 1.76 for predicting no change", "least_change_taken_as_resolved": "0.95 eV"}, "conduction offset": {"bar": "missed, with a mean error in a change of 0.70 eV, against a bar of 0.35 and 1.42 for predicting no change", "least_change_taken_as_resolved": "0.95 eV"}}}, "known_limit": "Our DFT code often warns that a k-mesh, which is shifted off Γ, lacks the crystal's symmetry. For 107 bulk crystals with that warning, the HSE06 gaps were within 0.1 eV of VASP's. Its effect on the slabs is untested.", "warnings": ["This is the B form of Ta₂O₅, which is made under pressure, and not the form of usual films.", "Nothing tests how far the two crystals would react in time, or whether this interface could be grown. Other faces, endings or oxygen contents can give very different values."], "caution": "Some of these results are doubtful; see the notes after them.", "substrate": {"formula": "MgV2O6", "space_group": "C2/m", "lattice_lengths_A": [9.242, 3.469, 6.634], "face": "(001)", "cells_in_the_ending": 1, "outer_planes_before_relaxing": "O, V at 0.5 Å, O at 0.9 Å, O at 2.0 Å", "on_the_relaxed_bare_face": "each element's outermost atom lies at a depth of 0.0 Å for O, 0.6 Å for V and 2.8 Å for Mg", "hse06_gap_eV": 3.98, "r2scan_rvv10_gap_without_spin_orbit_coupling_eV": 2.85, "spin_orbit_coupling_included": false, "bare_ionisation_energy_eV": 8.02, "bare_electron_affinity_eV": 4.04}, "film": {"formula": "Ta2O5", "space_group": "C2/c", "lattice_lengths_A": [12.798, 4.838, 5.511], "face": "(100)", "cells_in_the_ending": 1, "outer_planes_before_relaxing": "O₂, Ta₂ at 0.8 Å, O₂ at 1.2 Å, O₂ at 2.5 Å", "on_the_relaxed_bare_face": "each element's outermost atom lies at a depth of 0.0 Å for O and 0.9 Å for Ta", "note": "The lattice lengths are the unstrained crystal's, and the bare levels the strained film's.", "hse06_gap_eV": 4.69, "r2scan_rvv10_gap_without_spin_orbit_coupling_eV": 3.68, "spin_orbit_coupling_included": true, "bare_ionisation_energy_eV": 8.77, "bare_electron_affinity_eV": 4.09}, "fit": "3 cells of Ta₂O₅(100) on 5 of MgV₂O₆(001), with [010] along [110], in 80.1 Å² and 261 atoms; the film is strained by +4.2% and −3.8% in the plane and −0.2% along its normal", "values": {"valence_offset_eV": -0.05, "conduction_offset_eV": 0.65, "work_of_separation_J_per_m2": 0.89, "shortest_distance_across_A": 1.84, "interface_dipole_eV": 0.71, "alignment": "between types I and II, as the two valence edges are nearly level"}, "standard_errors": {}, "definitions": {"valence_offset_eV": "The film's valence edge less the substrate's.", "conduction_offset_eV": "The film's conduction edge less the substrate's.", "work_of_separation_J_per_m2": "The energy to part the interface into two relaxed slabs, with the film still strained.", "shortest_distance_across_A": "The shortest distance between an atom of the substrate and one of the film.", "interface_dipole_eV": "How far joining raises the film's levels against the substrate's, from where a common vacuum level puts them."}, "search": ["the learned potential PET-MAD, with D3's dispersion, relaxed 32 placings, and has a work of separation of 0.77 J/m² for this one", "MgV₂O₆ ends, before relaxing and in one cell of its face, in O, V at 0.5 Å, O at 0.9 Å, O at 2.0 Å", "Ta₂O₅ ends, before relaxing and in one cell of its face, in O₂, Ta₂ at 0.8 Å, O₂ at 1.2 Å, O₂ at 2.5 Å"], "other_endings": [], "bonding": "shortest distance across 1.84 Å (O–V, the film's atom first); contacts within 1.17 times their covalent radii and 0.7 Å of both atoms' shortest: O–V 3.7 per nm² at 1.84–2.41 Å, Ta–O 5.0 per nm² at 2.00–2.40 Å", "structure": {"cell_A": [[-1.734, 4.621, 0.0], [-15.61, -4.621, 0.0], [0.0, 0.0, 50.4]], "symbols": "O V O O Mg O O V O O V O O Mg O O V O O V O O Mg O O V O O V O O Mg O O V O O V O O Mg O O V O O V O O Mg O O V O O V O O Mg O O V O O V O O Mg O O V O O V O O Mg O O V O O V O O Mg O O V O O V O O Mg O O V O O V O O Mg O O V O O V O O Mg O O V O O V O O Mg O O V O O V O O Mg O O V O O O Ta Ta O O O O O O Ta Ta O O O O Ta Ta O O O O O O Ta Ta O O O O Ta Ta O O O O O O Ta Ta O O O O Ta Ta O O O O O O Ta Ta O O O O Ta Ta O O O O O O Ta Ta O O O O Ta Ta O O O O O O Ta Ta O O O O Ta Ta O O O O O O Ta Ta O O O O Ta Ta O O O O O O Ta Ta O O O O Ta Ta O O O O O O Ta Ta O O", "substrate_atoms": 135, "positions_from_the_learned_potential_A": [[-12.14, 1.05, 6.71], [-10.4, 1.29, 7.35], [-8.67, -1.78, 7.83], [-10.4, 0.37, 8.75], [-8.68, -0.68, 9.52], [-10.41, -1.82, 10.22], [-12.14, 0.35, 11.26], [-10.4, -2.65, 11.66], [-8.67, -2.4, 12.21], [-10.41, -0.96, 12.96], [-8.67, -0.69, 13.49], [-12.14, 0.94, 13.89], [-8.67, -1.52, 14.95], [-10.41, -2.66, 15.62], [-10.41, 0.83, 16.3], [-10.41, -1.63, 17.36], [-10.41, -0.0, 17.75], [-12.14, 0.26, 18.29], [-10.41, 1.7, 19.04], [-10.4, -2.61, 19.54], [-10.41, -1.0, 19.95], [-12.13, 1.17, 20.98], [-13.8, 0.01, 21.6], [-8.85, -0.95, 22.38], [-10.45, 1.25, 23.38], [-9.04, -1.82, 23.81], [-10.74, -1.42, 24.37], [-8.67, 1.05, 6.71], [-6.93, 1.29, 7.35], [-6.93, 2.84, 7.83], [-6.93, 0.37, 8.75], [-5.21, -0.68, 9.52], [-6.94, -1.82, 10.22], [-8.67, 0.35, 11.26], [-8.67, 1.97, 11.66], [-6.94, 2.22, 12.21], [-6.94, -0.96, 12.96], [-5.2, -0.69, 13.49], [-8.67, 0.94, 13.89], [-5.2, -1.52, 14.95], [-8.67, 1.96, 15.62], [-6.94, 0.83, 16.3], [-6.94, -1.63, 17.36], [-6.94, -0.0, 17.75], [-8.67, 0.26, 18.29], [-6.94, 1.7, 19.04], [-8.67, 2.03, 19.58], [-6.94, -0.99, 20.02], [-8.66, 1.23, 21.03], [-10.47, 0.11, 21.71], [-5.5, -0.71, 22.81], [-6.93, 1.38, 23.63], [-6.44, 2.91, 23.89], [-7.93, -1.02, 24.86], [-5.2, 1.05, 6.71], [-3.47, 1.29, 7.35], [-3.46, 2.84, 7.83], [-3.47, 0.37, 8.75], [-3.47, 3.94, 9.52], [-5.2, 2.8, 10.22], [-5.2, 0.35, 11.26], [-5.2, 1.97, 11.66], [-3.47, 2.22, 12.21], [-3.47, -0.96, 12.96], [-3.47, 3.93, 13.49], [-5.2, 0.94, 13.89], [-3.47, 3.1, 14.95], [-5.2, 1.96, 15.62], [-3.47, 0.83, 16.3], [-5.2, 2.99, 17.36], [-3.47, -0.0, 17.75], [-5.2, 0.26, 18.29], [-3.47, 1.7, 19.04], [-5.21, 1.94, 19.6], [-5.24, 3.55, 20.06], [-5.17, 1.13, 21.06], [-7.13, 0.09, 21.9], [-2.46, 3.06, 22.68], [-3.29, 1.1, 24.42], [-3.15, 2.75, 24.14], [-4.82, 3.17, 23.29], [-1.73, 1.05, 6.71], [-15.61, -3.34, 7.35], [-15.61, -1.78, 7.83], [-15.61, -4.25, 8.75], [-15.61, -0.68, 9.52], [-1.73, 2.8, 10.22], [-1.73, 0.35, 11.26], [-1.73, 1.97, 11.66], [-15.61, -2.4, 12.21], [-1.73, 3.66, 12.96], [-15.61, -0.69, 13.49], [-1.73, 0.94, 13.89], [-15.61, -1.52, 14.95], [-1.73, 1.96, 15.62], [-15.61, -3.79, 16.3], [-1.73, 2.99, 17.36], [-1.73, 4.62, 17.75], [-1.73, 0.26, 18.29], [-15.61, -2.92, 19.04], [-1.75, 1.84, 19.64], [-1.7, 3.47, 20.02], [-1.81, 0.95, 21.05], [-3.58, -0.02, 21.78], [-15.31, -1.12, 22.55], [-15.52, -3.66, 23.3], [-15.34, -2.16, 23.86], [-1.16, 2.77, 24.86], [-13.87, -3.57, 6.71], [-12.14, -3.34, 7.35], [-12.14, -1.78, 7.83], [-13.87, 0.37, 8.75], [-12.14, -0.68, 9.52], [-13.87, -1.82, 10.22], [-15.61, 0.35, 11.26], [-13.87, -2.65, 11.66], [-12.14, -2.4, 12.21], [-13.88, -0.96, 12.96], [-12.14, -0.69, 13.49], [-13.88, -3.69, 13.89], [-12.14, -1.52, 14.95], [-13.88, -2.66, 15.62], [-13.88, 0.83, 16.3], [-13.88, -1.63, 17.36], [-13.88, -0.0, 17.75], [-15.61, 0.26, 18.29], [-12.14, -2.92, 19.04], [-13.87, -2.68, 19.54], [-13.9, -1.05, 19.91], [-13.83, -3.52, 20.99], [-17.03, -0.18, 21.71], [-12.26, -1.17, 22.23], [-13.65, 1.01, 23.29], [-12.18, -2.05, 23.65], [-13.71, -2.08, 24.69], [-6.21, 3.16, 43.29], [-8.75, 2.12, 43.69], [-6.27, -0.98, 42.8], [-9.77, 0.75, 42.79], [-8.11, -0.27, 42.67], [-5.61, 0.75, 43.23], [-9.88, 1.24, 40.97], [-6.05, -1.49, 40.98], [-7.51, 0.35, 39.6], [-9.92, -1.03, 39.63], [-9.25, 0.74, 39.22], [-5.87, -0.84, 39.22], [-6.18, 2.63, 38.45], [-7.3, -2.09, 38.41], [-9.13, -0.06, 37.3], [-6.29, 0.04, 37.34], [-6.06, 1.85, 36.53], [-7.7, -1.19, 36.49], [-7.79, 2.24, 36.14], [-8.84, -2.58, 36.09], [-7.53, -0.51, 34.76], [-5.42, 1.21, 34.8], [-6.91, 3.08, 33.41], [-9.33, 1.75, 33.46], [-6.9, -1.14, 33.02], [-10.46, 0.35, 33.06], [-9.02, -0.78, 32.26], [-6.67, 0.67, 32.22], [-6.79, -1.92, 31.13], [-10.87, 1.26, 31.17], [-8.92, -1.59, 30.29], [-7.1, 1.54, 30.41], [-5.43, 0.39, 29.95], [-8.23, 0.19, 29.91], [-6.87, 2.38, 28.72], [-8.26, -2.15, 28.62], [-9.83, -0.4, 27.08], [-6.93, -0.1, 27.25], [-6.67, 1.72, 26.99], [-8.22, -1.46, 26.78], [-8.41, 1.94, 26.42], [-6.22, 3.28, 25.68], [-16.62, 0.08, 43.29], [-3.55, 3.66, 43.69], [-1.07, 0.56, 42.8], [-4.56, 2.29, 42.79], [-2.9, 1.27, 42.67], [-16.02, -2.33, 43.23], [-4.68, 2.78, 40.97], [-0.84, 0.06, 40.98], [-2.31, 1.89, 39.6], [-4.71, 0.51, 39.63], [-4.05, 2.28, 39.22], [-0.67, 0.7, 39.22], [-16.59, -0.45, 38.45], [-2.1, -0.55, 38.41], [-3.93, 1.48, 37.3], [-1.09, 1.58, 37.34], [-16.46, -1.23, 36.53], [-2.5, 0.35, 36.49], [-2.58, 3.78, 36.14], [-3.63, -1.04, 36.09], [-2.33, 1.03, 34.76], [-15.82, -1.87, 34.8], [-17.31, 0.0, 33.41], [-4.13, 3.29, 33.46], [-1.7, 0.4, 33.02], [-5.26, 1.89, 33.06], [-3.82, 0.76, 32.26], [-1.47, 2.21, 32.22], [-1.59, -0.39, 31.08], [-5.65, 2.81, 31.14], [-3.69, -0.06, 30.2], [-1.89, 3.1, 30.31], [-15.85, -2.7, 29.93], [-3.01, 1.7, 29.89], [-1.78, 3.83, 28.59], [-3.23, -0.49, 28.33], [-4.77, 1.25, 26.67], [-2.04, 1.58, 27.0], [-16.71, -1.34, 26.83], [-3.19, 0.22, 26.55], [-3.48, 3.76, 25.63], [-14.74, -4.2, 26.14], [-11.42, 1.62, 43.29], [-13.96, 0.58, 43.69], [-11.48, -2.52, 42.8], [-14.97, -0.79, 42.79], [-13.31, -1.81, 42.67], [-10.81, -0.79, 43.23], [-15.08, -0.3, 40.97], [-11.25, -3.03, 40.98], [-12.72, -1.19, 39.6], [-15.12, -2.57, 39.63], [-14.46, -0.8, 39.22], [-11.08, -2.38, 39.22], [-11.39, 1.09, 38.45], [-12.5, -3.63, 38.41], [-14.34, -1.6, 37.3], [-11.49, -1.5, 37.34], [-11.26, 0.31, 36.53], [-12.9, -2.73, 36.49], [-12.99, 0.7, 36.14], [-14.04, -4.12, 36.09], [-12.74, -2.05, 34.76], [-10.62, -0.33, 34.8], [-12.11, 1.54, 33.41], [-14.53, 0.21, 33.46], [-12.11, -2.68, 33.02], [-15.66, -1.19, 33.06], [-14.23, -2.32, 32.26], [-11.87, -0.87, 32.22], [-11.99, -3.45, 31.13], [-16.07, -0.28, 31.14], [-14.12, -3.11, 30.32], [-12.29, 0.0, 30.38], [-10.66, -1.15, 29.94], [-13.45, -1.34, 29.91], [-12.11, 0.83, 28.69], [-13.41, -3.64, 28.61], [-15.01, -1.79, 27.16], [-12.26, -1.52, 26.93], [-11.64, 0.25, 26.98], [-13.31, -3.08, 26.81], [-13.54, 0.61, 26.27], [-11.09, 1.75, 26.0]], "relaxed_positions_A": [[-12.14, 1.05, 6.71], [-10.4, 1.29, 7.35], [-8.67, -1.78, 7.83], [-10.4, 0.37, 8.75], [-8.68, -0.68, 9.52], [-10.41, -1.82, 10.22], [-12.14, 0.35, 11.26], [-10.4, -2.65, 11.66], [-8.67, -2.4, 12.21], [-10.41, -0.96, 12.96], [-8.67, -0.69, 13.49], [-12.14, 0.94, 13.89], [-8.67, -1.52, 14.95], [-10.41, -2.66, 15.62], [-10.41, 0.83, 16.3], [-10.41, -1.63, 17.36], [-10.41, -0.0, 17.75], [-12.14, 0.26, 18.29], [-10.41, 1.7, 19.04], [-10.4, -2.6, 19.54], [-10.41, -0.99, 19.94], [-12.13, 1.18, 20.98], [-13.81, 0.01, 21.6], [-8.87, -0.96, 22.38], [-10.46, 1.24, 23.39], [-9.05, -1.82, 23.83], [-10.75, -1.41, 24.39], [-8.67, 1.05, 6.71], [-6.93, 1.29, 7.35], [-6.93, 2.84, 7.83], [-6.93, 0.37, 8.75], [-5.21, -0.68, 9.52], [-6.94, -1.82, 10.22], [-8.67, 0.35, 11.26], [-8.67, 1.97, 11.66], [-6.94, 2.22, 12.21], [-6.94, -0.96, 12.96], [-5.2, -0.69, 13.49], [-8.67, 0.94, 13.89], [-5.2, -1.52, 14.95], [-8.67, 1.96, 15.62], [-6.94, 0.83, 16.3], [-6.94, -1.63, 17.36], [-6.94, -0.0, 17.75], [-8.67, 0.26, 18.29], [-6.94, 1.7, 19.04], [-8.67, 2.02, 19.58], [-6.94, -0.99, 20.02], [-8.67, 1.22, 21.04], [-10.48, 0.12, 21.7], [-5.52, -0.74, 22.79], [-6.89, 1.37, 23.62], [-6.44, 2.91, 23.88], [-7.93, -1.0, 24.85], [-5.2, 1.05, 6.71], [-3.47, 1.29, 7.35], [-3.46, 2.84, 7.83], [-3.47, 0.37, 8.75], [-3.47, 3.94, 9.52], [-5.2, 2.8, 10.22], [-5.2, 0.35, 11.26], [-5.2, 1.97, 11.66], [-3.47, 2.22, 12.21], [-3.47, -0.96, 12.96], [-3.47, 3.93, 13.49], [-5.2, 0.94, 13.89], [-3.47, 3.1, 14.95], [-5.2, 1.96, 15.62], [-3.47, 0.83, 16.3], [-5.2, 2.99, 17.36], [-3.47, -0.0, 17.75], [-5.2, 0.26, 18.29], [-3.47, 1.7, 19.04], [-5.21, 1.94, 19.6], [-5.23, 3.55, 20.06], [-5.17, 1.12, 21.06], [-7.14, 0.09, 21.89], [-2.46, 3.02, 22.67], [-3.29, 1.12, 24.43], [-3.14, 2.76, 24.14], [-4.81, 3.2, 23.3], [-1.73, 1.05, 6.71], [-15.61, -3.34, 7.35], [-15.61, -1.78, 7.83], [-15.61, -4.25, 8.75], [-15.61, -0.68, 9.52], [-1.73, 2.8, 10.22], [-1.73, 0.35, 11.26], [-1.73, 1.97, 11.66], [-15.61, -2.4, 12.21], [-1.73, 3.66, 12.96], [-15.61, -0.69, 13.49], [-1.73, 0.94, 13.89], [-15.61, -1.52, 14.95], [-1.73, 1.96, 15.62], [-15.61, -3.79, 16.3], [-1.73, 2.99, 17.36], [-1.73, 4.62, 17.75], [-1.73, 0.26, 18.29], [-15.61, -2.92, 19.04], [-1.74, 1.85, 19.63], [-1.7, 3.47, 20.01], [-1.79, 0.94, 21.04], [-3.57, -0.0, 21.78], [-15.32, -1.14, 22.53], [-15.53, -3.67, 23.31], [-15.35, -2.16, 23.86], [-1.17, 2.79, 24.84], [-13.87, -3.57, 6.71], [-12.14, -3.34, 7.35], [-12.14, -1.78, 7.83], [-13.87, 0.37, 8.75], [-12.14, -0.68, 9.52], [-13.87, -1.82, 10.22], [-15.61, 0.35, 11.26], [-13.87, -2.65, 11.66], [-12.14, -2.4, 12.21], [-13.88, -0.96, 12.96], [-12.14, -0.69, 13.49], [-13.88, -3.69, 13.89], [-12.14, -1.52, 14.95], [-13.88, -2.66, 15.62], [-13.88, 0.83, 16.3], [-13.88, -1.63, 17.36], [-13.88, -0.0, 17.75], [-15.61, 0.26, 18.29], [-12.14, -2.92, 19.04], [-13.87, -2.67, 19.55], [-13.89, -1.05, 19.91], [-13.83, -3.52, 21.0], [-17.06, -0.16, 21.7], [-12.25, -1.18, 22.23], [-13.66, 1.01, 23.29], [-12.18, -2.05, 23.65], [-13.71, -2.05, 24.66], [-6.23, 3.16, 43.27], [-8.77, 2.12, 43.68], [-6.29, -0.98, 42.79], [-9.78, 0.75, 42.77], [-8.12, -0.27, 42.65], [-5.63, 0.75, 43.21], [-9.9, 1.24, 40.95], [-6.06, -1.49, 40.97], [-7.53, 0.35, 39.58], [-9.93, -1.03, 39.62], [-9.27, 0.74, 39.2], [-5.89, -0.84, 39.21], [-6.2, 2.63, 38.43], [-7.31, -2.09, 38.39], [-9.15, -0.06, 37.28], [-6.3, 0.04, 37.32], [-6.07, 1.85, 36.51], [-7.71, -1.19, 36.48], [-7.8, 2.24, 36.12], [-8.85, -2.58, 36.07], [-7.55, -0.51, 34.74], [-5.43, 1.21, 34.78], [-6.92, 3.08, 33.4], [-9.35, 1.75, 33.45], [-6.92, -1.14, 33.0], [-10.47, 0.35, 33.04], [-9.04, -0.78, 32.24], [-6.68, 0.67, 32.2], [-6.79, -1.91, 31.1], [-10.87, 1.27, 31.16], [-8.91, -1.58, 30.28], [-7.11, 1.55, 30.39], [-5.43, 0.42, 29.93], [-8.23, 0.19, 29.9], [-6.89, 2.41, 28.7], [-8.27, -2.16, 28.6], [-9.84, -0.4, 27.07], [-6.95, -0.08, 27.26], [-6.66, 1.74, 26.98], [-8.21, -1.45, 26.78], [-8.4, 1.96, 26.4], [-6.21, 3.29, 25.67], [-16.63, 0.08, 43.27], [-3.56, 3.66, 43.68], [-1.09, 0.56, 42.79], [-4.58, 2.29, 42.77], [-2.92, 1.27, 42.65], [-16.03, -2.33, 43.21], [-4.69, 2.78, 40.95], [-0.86, 0.06, 40.97], [-2.32, 1.89, 39.58], [-4.73, 0.51, 39.62], [-4.06, 2.28, 39.2], [-0.69, 0.7, 39.21], [-16.6, -0.45, 38.43], [-2.11, -0.55, 38.39], [-3.95, 1.48, 37.28], [-1.1, 1.58, 37.32], [-16.48, -1.23, 36.51], [-2.51, 0.35, 36.48], [-2.6, 3.78, 36.12], [-3.65, -1.04, 36.07], [-2.34, 1.03, 34.74], [-15.84, -1.87, 34.78], [-17.33, 0.0, 33.4], [-4.14, 3.29, 33.45], [-1.71, 0.4, 33.0], [-5.27, 1.89, 33.04], [-3.83, 0.76, 32.24], [-1.48, 2.21, 32.2], [-1.6, -0.38, 31.06], [-5.65, 2.82, 31.13], [-3.69, -0.05, 30.19], [-1.9, 3.12, 30.29], [-15.85, -2.67, 29.91], [-3.01, 1.7, 29.87], [-1.8, 3.86, 28.58], [-3.22, -0.5, 28.33], [-4.78, 1.23, 26.67], [-2.06, 1.6, 26.99], [-16.75, -1.3, 26.82], [-3.18, 0.22, 26.55], [-3.45, 3.77, 25.65], [-14.74, -4.18, 26.1], [-11.43, 1.62, 43.27], [-13.97, 0.58, 43.68], [-11.49, -2.52, 42.79], [-14.98, -0.79, 42.77], [-13.32, -1.81, 42.65], [-10.83, -0.79, 43.21], [-15.1, -0.3, 40.95], [-11.26, -3.03, 40.97], [-12.73, -1.19, 39.58], [-15.13, -2.57, 39.62], [-14.47, -0.8, 39.2], [-11.09, -2.38, 39.21], [-11.4, 1.09, 38.43], [-12.52, -3.63, 38.39], [-14.35, -1.6, 37.28], [-11.51, -1.5, 37.32], [-11.27, 0.31, 36.51], [-12.92, -2.73, 36.48], [-13.0, 0.7, 36.12], [-14.05, -4.12, 36.07], [-12.75, -2.05, 34.74], [-10.64, -0.33, 34.78], [-12.12, 1.54, 33.4], [-14.55, 0.21, 33.45], [-12.12, -2.68, 33.0], [-15.68, -1.19, 33.04], [-14.24, -2.32, 32.24], [-11.89, -0.87, 32.2], [-12.0, -3.45, 31.1], [-16.08, -0.28, 31.12], [-14.12, -3.1, 30.3], [-12.3, 0.02, 30.36], [-10.66, -1.14, 29.92], [-13.44, -1.34, 29.9], [-12.11, 0.84, 28.67], [-13.42, -3.64, 28.59], [-15.06, -1.79, 27.12], [-12.32, -1.48, 26.93], [-11.64, 0.25, 26.95], [-13.32, -3.07, 26.79], [-13.54, 0.66, 26.23], [-11.08, 1.77, 25.98]], "largest_force_eV_per_A": 0.024}, "notes_on_the_results": {"warnings": ["The joined cell has rearranged, moving an atom of O in MgV₂O₆ by 1.3 Å, and another search could end elsewhere.", "The crystals have begun to react or mix, and the values include that. These atoms have lost at least half of their shortest bonds to their own crystal, and are bonded to the other: 1 O of MgV₂O₆ (from V to Ta) and 1 O of Ta₂O₅ (from Ta to V).", "Alone, the slab of Ta₂O₅ has rearranged, moving an atom of O by 1.2 Å. Its bare levels are that slab's, and the work is measured against it."]}, "run_times": ["structure search with the learned potential PET-MAD and D3 (261 atoms): 850 s on 16 vCPUs (AMD EPYC).", "r²SCAN+rVV10 potentials and edges of a bulk crystal in our DFT code, 2 runs (9 to 14 atoms): 6 to 9 s each on 16 vCPUs (AMD EPYC, Intel Xeon).", "HSE06 band edges of a bulk crystal in our DFT code, 2 runs (9 to 14 atoms): 10 to 11 s each on 16 vCPUs (AMD EPYC, Intel Xeon).", "r²SCAN+rVV10 relaxation of a slab in our DFT code, 3 runs (126 to 261 atoms): 123 to 1,533 s each on 16 vCPUs (AMD EPYC, Intel Xeon).", "r²SCAN+rVV10 single point of a slab in our DFT code, 3 runs (126 to 261 atoms): 63 to 313 s each on 16 vCPUs (AMD EPYC, Intel Xeon)."]}